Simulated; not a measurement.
{"material": "amorphous Ge₂₇Sb₁₃Se₃₁.₈S₂₈.₂", "family": "chalcogenide glasses", "design": {"Ge": 27, "As": 0, "Sb": 13, "Si": 0, "Ga": 0, "chalcogens": {"Se": 53, "S": 47}}, "nominal_atomic_percent": {"Ge": 27, "Sb": 13, "Se": 31.8, "S": 28.2}, "method": "One small cell of this glass, which a learned potential quenched from the melt. r²SCAN-D3 in the DFT code relaxed the atoms without spin, in a cell whose volume the potential had set, and HSE06 was run on the result. A gap lies between a cell's highest filled and lowest empty levels at Γ. The gap without tail states leaves about four orbitals per hundred atoms out of each band. The formation energy is from the elements' crystals, with no correction. The quench is many orders of magnitude faster than any real melt's, and the glass has no hydrogen or pores, so a deposited film may be denser or lighter. This composition may crystallise or unmix when it is really melted. In tests r²SCAN-D3 lowered the potential's resting cells by 20 to 75 meV/atom, so the potential's structures are approximate.", "check_against_measurements": "None of these values has been checked against measurements.", "atoms_in_the_cell": {"Ge": 21, "S": 22, "Sb": 10, "Se": 25}, "shows_crystalline_order": false, "formation_energy_ev_per_atom": -0.199, "r2scan_gap_ev": 0.939, "r2scan_gap_without_tail_states_ev": 1.68, "hse06_gap_ev": 1.278, "hse06_gap_without_tail_states_ev": 2.137, "relaxation": {"converged": true, "steps": 18, "energy_change_ev": -2.933, "largest_force_left_ev_per_angstrom": 0.043}, "structure_from_the_learned_potential": {"cubic_cell_side_angstrom": 13.115, "positions_angstrom": {"Ge": [[6.405, 11.721, 3.921], [3.302, 6.801, 7.719], [3.069, 0.27, 7.741], [10.108, 9.609, 5.448], [12.673, 7.539, 3.037], [10.301, 11.538, 11.455], [5.294, 6.864, 12.309], [12.18, 4.689, 7.497], [6.534, 9.432, 6.611], [12.841, 12.063, 6.575], [12.164, 4.68, 0.813], [9.929, 7.256, 7.297], [0.321, 0.31, 12.582], [2.638, 3.205, 7.04], [4.136, 9.304, 4.025], [8.682, 3.858, 7.338], [10.855, 0.136, 3.953], [2.391, 5.684, 4.401], [10.746, 5.268, 10.645], [8.158, 1.722, 4.528], [10.76, 1.309, 7.458]], "S": [[9.194, 0.222, 5.874], [13.094, 12.832, 1.678], [10.959, 6.179, 2.113], [4.156, 4.725, 7.688], [4.405, 8.894, 12.012], [1.241, 2.34, 12.823], [6.43, 0.77, 3.428], [6.009, 7.947, 4.761], [3.379, 0.512, 1.953], [4.175, 5.139, 11.409], [1.825, 1.903, 8.685], [11.465, 12.326, 8.261], [4.956, 11.06, 5.569], [5.105, 8.107, 8.269], [5.197, 6.73, 1.435], [4.3, 4.62, 4.068], [8.591, 11.875, 10.04], [9.649, 9.464, 7.64], [10.57, 4.018, 6.082], [8.528, 10.662, 4.059], [1.847, 11.886, 12.025], [12.068, 6.891, 7.881]], "Sb": [[1.354, 1.875, 2.147], [4.291, 1.074, 11.201], [3.522, 9.479, 9.745], [11.065, 8.258, 12.803], [4.099, 4.543, 1.565], [2.272, 11.534, 1.333], [7.034, 10.889, 11.653], [5.997, 3.505, 11.008], [8.229, 5.296, 0.74], [7.508, 8.649, 2.83]], "Se": [[9.893, 2.24, 3.037], [12.861, 9.213, 1.244], [8.799, 2.142, 8.911], [12.701, 6.303, 11.969], [1.531, 6.085, 2.233], [0.871, 4.225, 5.747], [12.315, 10.319, 5.016], [11.763, 9.804, 10.793], [6.518, 3.261, 0.491], [9.819, 7.29, 4.912], [6.03, 13.018, 12.727], [9.051, 10.84, 0.273], [8.257, 5.975, 8.356], [5.648, 10.425, 2.037], [12.82, 0.978, 5.337], [11.351, 0.58, 11.528], [7.064, 3.496, 5.657], [10.008, 3.781, 12.601], [12.278, 3.575, 9.548], [1.937, 7.434, 9.524], [5.004, 12.886, 9.048], [2.316, 7.689, 5.71], [1.888, 11.368, 7.301], [7.601, 6.758, 11.765], [3.658, 1.464, 5.772]]}}, "structure_relaxed_by_dft": {"cubic_cell_side_angstrom": 13.115, "positions_angstrom": {"Ge": [[7.0, 12.331, 3.601], [3.406, 7.026, 7.452], [3.024, 0.536, 7.716], [10.401, 9.295, 5.73], [12.609, 7.132, 3.256], [10.525, 11.435, 11.499], [5.134, 7.036, 12.213], [12.051, 4.445, 7.828], [6.912, 9.916, 6.263], [12.717, 12.06, 6.49], [12.056, 4.524, 0.718], [9.746, 7.021, 7.46], [0.505, 0.0, 12.805], [2.588, 3.479, 7.076], [4.601, 9.643, 3.788], [8.473, 3.821, 7.307], [10.439, 0.146, 3.719], [2.473, 5.485, 4.217], [10.663, 5.487, 10.743], [7.949, 2.156, 4.25], [10.442, 1.234, 7.418]], "S": [[8.787, 0.454, 5.534], [0.013, 12.394, 1.846], [10.942, 5.95, 2.143], [4.244, 4.926, 7.504], [4.135, 8.992, 11.952], [1.549, 1.869, 0.196], [6.142, 1.322, 3.246], [6.293, 8.104, 4.67], [3.345, 12.47, 2.528], [4.021, 5.384, 11.189], [2.029, 2.215, 8.861], [11.121, 12.107, 7.984], [5.398, 11.448, 5.21], [5.102, 8.289, 8.258], [5.02, 6.76, 1.305], [4.353, 4.278, 3.546], [8.833, 11.807, 10.105], [9.657, 9.211, 7.842], [10.454, 3.984, 6.281], [8.914, 10.552, 4.591], [1.893, 11.473, 12.23], [11.799, 6.661, 8.199]], "Sb": [[1.664, 1.092, 2.652], [4.373, 1.094, 11.094], [3.406, 9.492, 9.624], [11.056, 8.082, 12.954], [3.847, 4.585, 1.213], [1.906, 10.675, 1.464], [7.239, 11.028, 11.848], [5.877, 3.732, 10.862], [8.035, 5.468, 0.709], [8.02, 8.734, 2.992]], "Se": [[9.818, 2.425, 2.867], [12.278, 9.203, 1.808], [8.304, 1.985, 8.708], [12.773, 6.318, 12.091], [1.576, 6.234, 2.057], [0.73, 4.595, 6.172], [12.652, 9.914, 5.403], [11.891, 9.607, 10.985], [6.363, 3.45, 0.313], [9.938, 7.053, 5.072], [6.37, 0.286, 12.529], [9.254, 11.121, 0.391], [7.982, 5.85, 8.461], [6.319, 10.313, 1.855], [12.595, 0.852, 5.109], [11.733, 0.404, 11.52], [7.065, 4.002, 5.408], [9.777, 3.933, 12.618], [11.827, 3.445, 9.926], [1.761, 7.579, 9.062], [5.02, 13.012, 8.852], [2.878, 7.773, 5.284], [1.788, 11.662, 7.43], [7.456, 7.0, 11.747], [3.545, 1.754, 5.746]]}}, "run_times": ["a learned potential's quench at 0.5 K/ps in LAMMPS, 4 melts to a run, 4 runs (400 to 401 atoms): 4,846 to 6,051 s each on 4 vCPUs (AMD EPYC, Intel Xeon).", "a learned potential's quench of 6 small cells in LAMMPS (78 atoms): 240 s on 4 vCPUs (AMD EPYC).", "r²SCAN-D3 relaxation, 6 runs (77 to 78 atoms): 178 to 326 s each on 16 vCPUs (AMD EPYC, Intel Xeon).", "r²SCAN-D3 single point, 6 runs (77 to 78 atoms): 8 to 14 s each on 16 vCPUs (AMD EPYC).", "HSE06 single point, 6 runs (77 to 78 atoms): 32 to 43 s each on 16 vCPUs (AMD EPYC, Intel Xeon)."]}